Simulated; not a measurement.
{"material": "P4/nmm CuMnAs(100) on Imma SiB₃(110)", "family": "metals on semiconductors and insulators", "design": {"substrate": "SiB3", "film": "CuMnAs", "fit": 1}, "method": "One abrupt interface between two stoichiometric slabs in vacuum, at 0 K, with the film strained to the substrate. Indices are on the axes of each space group's standard setting. Each crystal was relaxed beforehand in r²SCAN+rVV10 in VASP. The learned potential PET-MAD ranked its faces and endings, and with D3 chose the arrangement, and but for magnetic metals and some other magnets set the film's thinning and inner displacements and each slab's far face, which DFT holds as they are. r²SCAN+rVV10 in our DFT code (PAW, 480 eV, dipole correction) relaxed up to 6 Å on each side of the interface, and the same atoms of each slab alone, for up to three pairs of endings. The values are those of the pair with the highest work of separation less the cost of its two cuts, which is the potential's less what the bare slabs gain in DFT. Band edges are those of the unstrained bulk crystals in HSE06, plus any spin–orbit shift from r²SCAN in VASP, lined up by the atoms' potentials in each slab's middle, and followed to the interface along any field there.", "check_against_measurements": {"summary": "The barriers were compared with published measurements on 249 pairs, whatever face was measured and with a pair's two barriers related by its measured gap, and were 0.45 eV off for electrons and 0.53 for holes (root mean square), with the largest misses on wide gaps. Their differences between two substrates under one metal beat predicting none, though for electrons only narrowly without the gaps of over 5 eV, but those between two metals on one substrate didn't: they were 0.44 eV off against 0.38, though 70% of those measured at 0.2 eV or more had the right sign. The works were compared with those of 62 pairs, mostly from liquid drops on ceramics or glass and then raised by 28% (the median by which the solid metals' calculated surface energies exceed their liquids' measured surface tensions), and were 0.76 J/m² too high on average, most of all on nitrides, SiC and diamond, and their differences were worse than predicting none (1.04 against 0.54 J/m²). The dipole is unchecked. Where two metals' barriers were calculated to differ by 0.65 eV or more, the measured difference was typically a third of that, so a ranking of metals is the calculation's, and may not hold in real contacts. The 25 electron barriers that were calculated at 0.6 eV or less, with 1.5 eV or more for holes, were 0.5 eV too low on average. About a fifth of the library was added after this comparison: most of its magnets, ordered alloys and semimetals, every crystal of over 24 atoms, and those with Pr, Nd or a noble gas. Eleven electron barriers with those metals, seven of them Cr's, were then 0.77 eV off, or 0.43 without Cr on BN, which was 2.2 eV too low. Three more were stopped unfinished.", "properties": {"electron barrier": {"bar": "missed, with an error in a change of substrate of 0.63 eV, against a bar of 0.40 and 1.31 for predicting no change", "least_change_taken_as_resolved": "0.65 eV"}, "hole barrier": {"bar": "missed, with an error in a change of substrate of 0.80 eV, against a bar of 0.40 and 1.71 for predicting no change", "least_change_taken_as_resolved": "0.8 eV"}}, "failed": {"a barrier's change between two metals on one substrate": "an error of 0.44 eV, against a bar of 0.40 and 0.38 for predicting no change", "work of separation": "an error in a change of 1.04 J/m², against a bar of 0.45 and 0.54 for predicting no change"}}, "known_limit": "Against measurements of liquid metals on crystals with a gap, this method's works of separation did worse than predicting no change. They are those of ideal, clean faces, and can be many times the measured ones, above all on diamond, SiC and nitrides. Our DFT code often warns that a k-mesh, which is shifted off Γ, lacks the crystal's symmetry. For 107 bulk crystals with that warning, the HSE06 gaps were within 0.1 eV of VASP's. Its effect on the slabs is untested.", "warnings": ["r²SCAN often makes a magnetic metal's moments too large, as it may CuMnAs's.", "Only those faces of SiB₃ that have small cells were tried, so it may have one of lower energy.", "Nothing tests how far the two crystals would react in time, or whether this interface could be grown. Other faces, endings or oxygen contents can give very different values."], "caution": "Some of these results are doubtful; see the notes after them.", "substrate": {"formula": "SiB3", "space_group": "Imma", "lattice_lengths_A": [8.352, 12.542, 6.2], "face": "(110)", "cells_in_the_ending": 1, "outer_planes_before_relaxing": "B, SiB₂ at 0.4 Å, B₂ at 1.1 Å, Si₂B₂ at 1.6 Å", "on_the_relaxed_bare_face": "each element's outermost atom lies at a depth of 0.0 Å for B and 0.7 Å for Si", "hse06_gap_eV": 2.19, "r2scan_rvv10_gap_without_spin_orbit_coupling_eV": 1.53, "spin_orbit_coupling_included": false, "bare_ionisation_energy_eV": 5.45, "bare_electron_affinity_eV": 3.26}, "film": {"formula": "CuMnAs", "space_group": "P4/nmm", "lattice_lengths_A": [3.777, 3.777, 6.269], "face": "(100)", "cells_in_the_ending": 1, "outer_planes_before_relaxing": "CuMnAs, CuMnAs at 1.9 Å", "on_the_relaxed_bare_face": "each element's outermost atom lies at a depth of 0.0 Å for As, 0.3 Å for Cu and 0.3 Å for Mn", "space_group_note": "The group is that without the spins. The cell was relaxed in a magnetic order of lower symmetry.", "note": "The lattice lengths are the unstrained crystal's, and the bare levels the strained film's.", "bare_work_function_eV": 4.36}, "fit": "4 cells of CuMnAs(100) on 2 of SiB₃(110), with [001] along [001], in 93.4 Å² and 308 atoms; the film is strained by −0.2% and −1.1% in the plane and +0.8% along its normal", "values": {"electron_barrier_eV": 1.15, "hole_barrier_eV": 1.04, "work_of_separation_J_per_m2": 2.16, "shortest_distance_across_A": 2.07, "interface_dipole_eV": -0.06}, "standard_errors": {}, "definitions": {"electron_barrier_eV": "The substrate's conduction edge less the Fermi level.", "hole_barrier_eV": "The Fermi level less the substrate's valence edge.", "work_of_separation_J_per_m2": "The energy to part the interface into two relaxed slabs, with the film still strained.", "shortest_distance_across_A": "The shortest distance between an atom of the substrate and one of the film.", "interface_dipole_eV": "How far joining raises the film's levels against the substrate's, from where a common vacuum level puts them."}, "search": ["the learned potential PET-MAD, with D3's dispersion, relaxed 32 placings, and has a work of separation of 2.60 J/m² for this one", "SiB₃ ends, before relaxing and in one cell of its face, in B, SiB₂ at 0.4 Å, B₂ at 1.1 Å, Si₂B₂ at 1.6 Å", "CuMnAs ends, before relaxing and in one cell of its face, in CuMnAs, CuMnAs at 1.9 Å", "the potential has no spin, and was given Ti in place of Mn", "in the search, magnetic CuMnAs kept its bulk's structure throughout"], "other_endings": [], "bonding": "shortest distance across 2.07 Å (Cu–B, the film's atom first); contacts within 1.17 times their covalent radii and 0.7 Å of both atoms' shortest: Cu–B 2.1 per nm² at 2.07–2.23 Å, As–B 3.2 per nm² at 2.14–2.21 Å, Mn–B 6.4 per nm² at 2.20–2.59 Å, As–Si 1.1 per nm² at 2.41 Å, Cu–Si 2.1 per nm² at 2.42–2.47 Å, Mn–Si 2.1 per nm² at 2.48–2.67 Å", "magnetism": ["bulk CuMnAs is antiferromagnetic, with 4.0 µB on Mn, which came lowest from 8 collinear starts in VASP's r²SCAN before it was relaxed, by 18 meV for each magnetic atom; longer and non-collinear orders weren't tried, and the real crystal's may differ", "in our DFT code's spheres, which differ from VASP's, its magnetic atoms nearest the interface have 3.6 to 3.8 µB on Mn, against 4.1 µB on Mn at the bare face; inside the slab they have 3.9 µB on Mn", "CuMnAs's cells are counted as magnetic ones, and its slab's moments needn't cancel", "with spins started as in the bulk, the joined cell has −18.5 µB, and its parts −19.4"], "moments_of_the_structures_atoms_bohr_magnetons": [-0.0, -0.0, 0.0, -0.0, 0.0, -0.0, -0.0, 0.0, -0.0, 0.0, 0.0, -0.0, 0.0, -0.0, 0.0, 0.0, 0.0, -0.0, 0.0, -0.0, -0.0, 0.0, -0.0, 0.0, 0.0, 0.0, 0.0, 0.0, -0.0, 0.0, -0.0, -0.0, 0.0, 0.0, -0.0, 0.0, 0.0, -0.0, 0.0, 0.0, 0.0, -0.0, -0.0, -0.0, -0.0, 0.0, 0.0, 0.0, -0.0, 0.0, 0.0, -0.0, -0.0, 0.0, 0.0, -0.0, 0.0, -0.0, 0.0, -0.0, 0.0, -0.0, -0.0, 0.0, -0.0, -0.0, -0.0, -0.0, -0.0, 0.0, 0.0, -0.0, -0.0, -0.0, -0.0, -0.0, -0.0, -0.0, 0.0, -0.0, -0.0, -0.0, -0.0, -0.0, -0.0, -0.0, -0.0, 0.0, -0.0, -0.0, -0.0, 0.0, -0.01, 0.0, -0.0, -0.0, -0.0, -0.0, -0.0, -0.0, -0.0, -0.0, -0.0, -0.01, -0.0, -0.01, -0.01, -0.01, 0.01, 0.07, 0.01, 0.07, -0.0, 0.0, 0.0, -0.0, -0.0, -0.0, 0.0, 0.0, -0.0, 0.0, -0.0, -0.0, 0.0, -0.0, -0.0, 0.0, 0.0, -0.0, 0.0, 0.0, -0.0, 0.0, 0.0, 0.0, 0.0, -0.0, 0.0, 0.0, -0.0, 0.0, 0.0, 0.0, 0.0, -0.0, 0.0, 0.0, 0.0, 0.0, -0.0, -0.0, -0.0, 0.0, 0.0, 0.0, 0.0, -0.0, 0.0, 0.0, 0.0, -0.0, 0.0, 0.0, 0.0, -0.0, 0.0, 0.0, 0.0, 0.0, -0.0, 0.0, -0.0, 0.0, -0.0, 0.0, 0.0, 0.0, 0.0, 0.0, 0.0, 0.0, -0.0, -0.0, 0.0, -0.0, 0.0, 0.0, 0.0, 0.0, -0.0, 0.0, 0.0, 0.0, 0.0, 0.0, 0.0, 0.0, 0.0, -0.0, -0.0, 0.0, 0.0, -0.0, -0.0, 0.0, 0.0, -0.0, -0.0, -0.0, 0.0, 0.0, 0.0, 0.0, -0.0, -0.01, -0.0, 0.01, -0.01, -0.01, 0.02, 0.01, 0.06, 0.02, -4.09, -0.01, -0.04, 3.85, -0.0, -0.01, -3.9, -0.01, -0.0, 3.9, -0.0, -0.01, -3.92, 0.0, 0.0, 3.87, -0.0, 0.0, -3.61, 0.04, -0.02, -4.09, -0.01, -0.04, 3.84, -0.0, -0.01, -3.9, -0.0, -0.0, 3.89, -0.0, -0.01, -3.9, -0.0, 0.0, 3.87, 0.02, -0.0, -3.78, 0.0, 0.03, -4.09, -0.01, -0.04, 3.85, -0.0, -0.01, -3.9, -0.01, -0.0, 3.89, -0.0, -0.01, -3.92, -0.0, 0.0, 3.76, -0.01, -0.01, -3.65, -0.01, -0.01, -4.09, -0.01, -0.04, 3.84, -0.0, -0.01, -3.9, -0.01, -0.0, 3.88, -0.0, -0.01, -3.88, -0.0, -0.0, 3.85, 0.0, -0.01, -3.77, -0.02, 0.01], "structure": {"cell_A": [[6.2, 0.0, 0.0], [0.0, 15.069, 0.0], [0.0, 0.0, 50.4]], "symbols": "B B B Si B B Si B B Si B B Si B B B B B B Si B B Si B B Si B B Si B B B B B B Si B B Si B B Si B B Si B B B B B B Si B B Si B B Si B B Si B B B B B B Si B B Si B B Si B B Si B B B B B B Si B B Si B B Si B B Si B B B B B B Si B B Si B B Si B B Si B B B B B B Si B B Si B B Si B B Si B B B B B B Si B B Si B B Si B B Si B B B B B B Si B B Si B B Si B B Si B B B B B B Si B B Si B B Si B B Si B B B B B B Si B B Si B B Si B B Si B B B B B B Si B B Si B B Si B B Si B B B B B B Si B B Si B B Si B B Si B B B Mn Cu As Mn Cu As Mn Cu As Mn Cu As Mn Cu As Mn Cu As Mn Cu As Mn Cu As Mn Cu As Mn Cu As Mn Cu As Mn Cu As Mn Cu As Mn Cu As Mn Cu As Mn Cu As Mn Cu As Mn Cu As Mn Cu As Mn Cu As Mn Cu As Mn Cu As Mn Cu As Mn Cu As Mn Cu As Mn Cu As Mn Cu As Mn Cu As", "substrate_atoms": 224, "positions_from_the_learned_potential_A": [[3.1, 1.93, 6.84], [3.94, 0.56, 7.07], [2.32, 0.53, 7.08], [0.01, 3.08, 7.41], [4.57, 2.04, 7.68], [1.64, 1.99, 7.71], [2.72, 4.94, 8.29], [3.12, 2.97, 8.22], [0.04, 7.03, 8.19], [0.41, 5.08, 8.38], [4.59, 0.47, 8.66], [1.71, 0.42, 8.69], [3.15, 7.03, 9.13], [4.1, 2.02, 9.41], [2.15, 1.99, 9.44], [3.15, 0.52, 9.72], [0.04, 4.18, 10.19], [5.25, 2.71, 10.5], [0.98, 2.67, 10.52], [3.11, 5.14, 10.71], [4.82, 4.28, 11.21], [1.42, 4.22, 11.27], [0.41, 7.19, 11.56], [0.02, 5.19, 11.71], [6.19, 1.8, 11.73], [2.72, 7.33, 11.84], [4.78, 2.77, 12.2], [1.39, 2.72, 12.24], [3.08, 1.88, 12.8], [5.24, 4.32, 12.93], [0.96, 4.29, 12.95], [6.18, 2.83, 13.28], [3.08, 6.47, 13.64], [4.06, 5.02, 13.97], [2.14, 4.98, 13.99], [6.18, 7.42, 14.12], [4.49, 6.59, 14.68], [1.68, 6.53, 14.71], [5.81, 1.96, 15.07], [3.08, 7.5, 15.18], [3.12, 4.12, 15.21], [3.49, 2.13, 15.32], [4.52, 5.09, 15.68], [1.71, 5.03, 15.71], [0.02, 4.2, 16.27], [4.06, 6.64, 16.4], [2.14, 6.6, 16.43], [3.12, 5.15, 16.75], [3.12, 1.25, 17.12], [5.24, 7.33, 17.44], [0.96, 7.3, 17.47], [0.02, 2.2, 17.6], [1.71, 1.37, 18.15], [4.52, 1.31, 18.19], [3.49, 4.27, 18.55], [3.12, 2.28, 18.66], [6.18, 6.43, 18.69], [5.81, 4.44, 18.8], [4.78, 7.4, 19.15], [1.39, 7.35, 19.19], [3.08, 6.51, 19.75], [2.14, 1.42, 19.88], [4.06, 1.38, 19.9], [6.18, 7.46, 20.23], [6.18, 3.57, 20.59], [0.96, 2.11, 20.92], [5.24, 2.08, 20.94], [3.08, 4.52, 21.07], [1.39, 3.68, 21.63], [4.78, 3.63, 21.67], [5.81, 6.59, 22.02], [6.18, 4.6, 22.14], [0.02, 1.21, 22.16], [3.49, 6.76, 22.28], [1.42, 2.18, 22.63], [4.81, 2.13, 22.67], [3.12, 1.29, 23.22], [0.96, 3.73, 23.36], [5.24, 3.7, 23.38], [0.02, 2.24, 23.7], [3.12, 5.88, 24.07], [2.14, 4.43, 24.4], [4.06, 4.39, 24.42], [0.02, 6.83, 24.55], [1.71, 6.0, 25.11], [4.51, 5.94, 25.16], [0.41, 1.36, 25.51], [3.11, 6.91, 25.62], [3.06, 3.52, 25.63], [2.73, 1.53, 25.78], [1.65, 4.49, 26.09], [4.46, 4.43, 26.15], [6.16, 3.55, 26.66], [2.1, 6.04, 26.81], [4.01, 5.99, 26.87], [3.02, 4.5, 27.17], [3.15, 0.69, 27.62], [0.89, 6.73, 27.82], [5.18, 6.69, 27.92], [0.02, 1.72, 28.27], [4.57, 0.72, 28.7], [1.71, 0.75, 28.67], [2.68, 3.65, 28.98], [3.16, 1.69, 29.15], [0.01, 5.78, 29.09], [0.34, 3.79, 29.52], [1.42, 6.79, 29.47], [4.76, 6.73, 29.65], [3.06, 5.72, 29.94], [4.06, 0.69, 30.41], [2.29, 0.74, 30.34], [0.02, 6.77, 30.53], [0.0, 9.46, 6.84], [0.84, 8.09, 7.07], [5.42, 8.06, 7.08], [3.11, 10.61, 7.41], [1.47, 9.58, 7.68], [4.74, 9.53, 7.71], [5.82, 12.47, 8.29], [0.02, 10.51, 8.22], [3.14, 14.56, 8.19], [3.51, 12.61, 8.38], [1.49, 8.0, 8.66], [4.81, 7.96, 8.69], [0.05, 14.57, 9.13], [1.0, 9.56, 9.41], [5.25, 9.53, 9.44], [0.05, 8.05, 9.72], [3.14, 11.72, 10.19], [2.15, 10.24, 10.5], [4.08, 10.2, 10.52], [0.01, 12.68, 10.71], [1.72, 11.81, 11.21], [4.52, 11.75, 11.27], [3.51, 14.72, 11.56], [3.12, 12.73, 11.71], [3.09, 9.33, 11.73], [5.82, 14.86, 11.84], [1.68, 10.31, 12.2], [4.49, 10.25, 12.24], [6.18, 9.41, 12.8], [2.14, 11.86, 12.93], [4.06, 11.82, 12.95], [3.08, 10.37, 13.28], [6.18, 14.01, 13.64], [0.96, 12.55, 13.97], [5.24, 12.52, 13.99], [3.08, 14.96, 14.12], [1.39, 14.12, 14.68], [4.78, 14.07, 14.71], [2.71, 9.49, 15.07], [6.18, 15.03, 15.18], [0.02, 11.65, 15.21], [0.39, 9.66, 15.32], [1.42, 12.62, 15.68], [4.81, 12.57, 15.71], [3.12, 11.73, 16.27], [0.96, 14.17, 16.4], [5.24, 14.14, 16.43], [0.02, 12.68, 16.75], [0.02, 8.79, 17.12], [2.14, 14.86, 17.44], [4.06, 14.83, 17.47], [3.12, 9.74, 17.6], [4.81, 8.9, 18.15], [1.42, 8.85, 18.19], [0.39, 11.81, 18.55], [0.02, 9.81, 18.66], [3.08, 13.97, 18.69], [2.71, 11.98, 18.8], [1.68, 14.94, 19.15], [4.49, 14.88, 19.19], [6.18, 14.04, 19.75], [5.24, 8.95, 19.88], [0.96, 8.92, 19.9], [3.08, 15.0, 20.23], [3.08, 11.1, 20.59], [4.06, 9.64, 20.92], [2.14, 9.61, 20.94], [6.18, 12.05, 21.07], [4.49, 11.22, 21.63], [1.68, 11.16, 21.67], [2.71, 14.12, 22.02], [3.08, 12.13, 22.14], [3.12, 8.75, 22.16], [0.39, 14.29, 22.28], [4.52, 9.72, 22.63], [1.71, 9.66, 22.67], [0.02, 8.82, 23.22], [4.06, 11.27, 23.36], [2.14, 11.23, 23.38], [3.12, 9.78, 23.7], [0.02, 13.42, 24.07], [5.24, 11.96, 24.4], [0.96, 11.93, 24.42], [3.12, 14.37, 24.55], [4.81, 13.53, 25.11], [1.42, 13.48, 25.13], [3.48, 8.91, 25.51], [0.02, 14.45, 25.6], [6.19, 11.06, 25.63], [5.78, 9.07, 25.75], [4.8, 12.04, 26.08], [1.4, 11.98, 26.13], [3.12, 11.14, 26.67], [5.25, 13.58, 26.83], [0.97, 13.56, 26.84], [6.19, 12.07, 27.14], [6.1, 8.2, 27.56], [4.1, 14.25, 27.9], [2.16, 14.27, 27.87], [3.04, 9.21, 28.15], [1.34, 8.32, 28.55], [4.7, 8.25, 28.66], [5.83, 11.21, 28.92], [6.12, 9.23, 29.08], [3.09, 13.32, 29.06], [3.51, 11.31, 29.18], [4.56, 14.22, 29.65], [1.66, 14.28, 29.55], [0.1, 13.17, 30.16], [0.83, 8.27, 30.19], [5.29, 8.28, 30.37], [3.1, 14.28, 30.53], [4.73, 5.9, 43.56], [0.63, 7.78, 43.56], [2.27, 5.9, 43.56], [2.74, 7.78, 41.65], [0.63, 5.9, 41.65], [5.2, 7.78, 41.65], [4.73, 5.9, 39.75], [0.63, 7.78, 39.75], [2.27, 5.9, 39.75], [2.74, 7.78, 37.85], [0.63, 5.9, 37.85], [5.2, 7.78, 37.85], [4.73, 5.9, 35.95], [0.63, 7.78, 35.95], [2.27, 5.9, 35.95], [2.74, 7.78, 34.04], [0.63, 5.9, 34.04], [5.2, 7.78, 34.04], [4.73, 5.9, 32.14], [0.63, 7.78, 32.14], [2.27, 5.9, 32.14], [4.73, 9.66, 43.56], [0.63, 11.55, 43.56], [2.27, 9.66, 43.56], [2.74, 11.55, 41.65], [0.63, 9.66, 41.65], [5.2, 11.55, 41.65], [4.73, 9.66, 39.75], [0.63, 11.55, 39.75], [2.27, 9.66, 39.75], [2.74, 11.55, 37.85], [0.63, 9.66, 37.85], [5.2, 11.55, 37.85], [4.73, 9.66, 35.95], [0.63, 11.55, 35.95], [2.27, 9.66, 35.95], [2.74, 11.55, 34.04], [0.63, 9.66, 34.04], [5.2, 11.55, 34.04], [4.73, 9.66, 32.14], [0.63, 11.55, 32.14], [2.27, 9.66, 32.14], [4.73, 13.43, 43.56], [0.63, 0.24, 43.56], [2.27, 13.43, 43.56], [2.74, 0.24, 41.65], [0.63, 13.43, 41.65], [5.2, 0.24, 41.65], [4.73, 13.43, 39.75], [0.63, 0.24, 39.75], [2.27, 13.43, 39.75], [2.74, 0.24, 37.85], [0.63, 13.43, 37.85], [5.2, 0.24, 37.85], [4.73, 13.43, 35.95], [0.63, 0.24, 35.95], [2.27, 13.43, 35.95], [2.74, 0.24, 34.04], [0.63, 13.43, 34.04], [5.2, 0.24, 34.04], [4.73, 13.43, 32.14], [0.63, 0.24, 32.14], [2.27, 13.43, 32.14], [4.73, 2.13, 43.56], [0.63, 4.01, 43.56], [2.27, 2.13, 43.56], [2.74, 4.01, 41.65], [0.63, 2.13, 41.65], [5.2, 4.01, 41.65], [4.73, 2.13, 39.75], [0.63, 4.01, 39.75], [2.27, 2.13, 39.75], [2.74, 4.01, 37.85], [0.63, 2.13, 37.85], [5.2, 4.01, 37.85], [4.73, 2.13, 35.95], [0.63, 4.01, 35.95], [2.27, 2.13, 35.95], [2.74, 4.01, 34.04], [0.63, 2.13, 34.04], [5.2, 4.01, 34.04], [4.73, 2.13, 32.14], [0.63, 4.01, 32.14], [2.27, 2.13, 32.14]], "relaxed_positions_A": [[3.1, 1.93, 6.84], [3.94, 0.56, 7.07], [2.32, 0.53, 7.08], [0.01, 3.08, 7.41], [4.57, 2.04, 7.68], [1.64, 1.99, 7.71], [2.72, 4.94, 8.29], [3.12, 2.97, 8.22], [0.04, 7.03, 8.19], [0.41, 5.08, 8.38], [4.59, 0.47, 8.66], [1.71, 0.42, 8.69], [3.15, 7.03, 9.13], [4.1, 2.02, 9.41], [2.15, 1.99, 9.44], [3.15, 0.52, 9.72], [0.04, 4.18, 10.19], [5.25, 2.71, 10.5], [0.98, 2.67, 10.52], [3.11, 5.14, 10.71], [4.82, 4.28, 11.21], [1.42, 4.22, 11.27], [0.41, 7.19, 11.56], [0.02, 5.19, 11.71], [6.19, 1.8, 11.73], [2.72, 7.33, 11.84], [4.78, 2.77, 12.2], [1.39, 2.72, 12.24], [3.08, 1.88, 12.8], [5.24, 4.32, 12.93], [0.96, 4.29, 12.95], [6.18, 2.83, 13.28], [3.08, 6.47, 13.64], [4.06, 5.02, 13.97], [2.14, 4.98, 13.99], [6.18, 7.42, 14.12], [4.49, 6.59, 14.68], [1.68, 6.53, 14.71], [5.81, 1.96, 15.07], [3.08, 7.5, 15.18], [3.12, 4.12, 15.21], [3.49, 2.13, 15.32], [4.52, 5.09, 15.68], [1.71, 5.03, 15.71], [0.02, 4.2, 16.27], [4.06, 6.64, 16.4], [2.14, 6.6, 16.43], [3.12, 5.15, 16.75], [3.12, 1.25, 17.12], [5.24, 7.33, 17.44], [0.96, 7.3, 17.47], [0.02, 2.2, 17.6], [1.71, 1.37, 18.15], [4.52, 1.31, 18.19], [3.49, 4.27, 18.55], [3.12, 2.28, 18.66], [6.18, 6.43, 18.69], [5.81, 4.44, 18.8], [4.78, 7.4, 19.15], [1.39, 7.35, 19.19], [3.08, 6.51, 19.75], [2.14, 1.42, 19.88], [4.06, 1.38, 19.9], [6.18, 7.46, 20.23], [6.18, 3.57, 20.59], [0.96, 2.11, 20.92], [5.24, 2.08, 20.94], [3.08, 4.52, 21.07], [1.39, 3.68, 21.63], [4.78, 3.63, 21.67], [5.81, 6.59, 22.02], [6.18, 4.6, 22.14], [0.02, 1.21, 22.16], [3.49, 6.76, 22.28], [1.42, 2.18, 22.63], [4.81, 2.13, 22.67], [3.12, 1.29, 23.22], [0.96, 3.73, 23.36], [5.24, 3.7, 23.38], [0.02, 2.24, 23.7], [3.12, 5.88, 24.07], [2.14, 4.43, 24.4], [4.06, 4.39, 24.42], [0.02, 6.83, 24.55], [1.71, 6.0, 25.11], [4.51, 5.94, 25.16], [0.4, 1.36, 25.52], [3.11, 6.92, 25.63], [3.07, 3.53, 25.63], [2.72, 1.54, 25.8], [1.66, 4.49, 26.09], [4.47, 4.44, 26.16], [6.18, 3.59, 26.7], [2.12, 6.04, 26.83], [4.04, 6.0, 26.88], [3.05, 4.51, 27.17], [3.12, 0.68, 27.63], [0.95, 6.76, 27.88], [5.2, 6.7, 27.95], [-0.0, 1.72, 28.24], [4.55, 0.72, 28.7], [1.69, 0.76, 28.7], [2.77, 3.69, 29.0], [3.15, 1.69, 29.16], [0.04, 5.83, 29.13], [0.43, 3.83, 29.43], [1.48, 6.82, 29.55], [4.8, 6.78, 29.71], [3.08, 5.74, 30.09], [4.03, 0.69, 30.4], [2.27, 0.74, 30.37], [0.06, 6.85, 30.6], [0.0, 9.46, 6.84], [0.84, 8.09, 7.07], [5.42, 8.06, 7.08], [3.11, 10.61, 7.41], [1.47, 9.58, 7.68], [4.74, 9.53, 7.71], [5.82, 12.47, 8.29], [0.02, 10.51, 8.22], [3.14, 14.56, 8.19], [3.51, 12.61, 8.38], [1.49, 8.0, 8.66], [4.81, 7.96, 8.69], [0.05, 14.57, 9.13], [1.0, 9.56, 9.41], [5.25, 9.53, 9.44], [0.05, 8.05, 9.72], [3.14, 11.72, 10.19], [2.15, 10.24, 10.5], [4.08, 10.2, 10.52], [0.01, 12.68, 10.71], [1.72, 11.81, 11.21], [4.52, 11.75, 11.27], [3.51, 14.72, 11.56], [3.12, 12.73, 11.71], [3.09, 9.33, 11.73], [5.82, 14.86, 11.84], [1.68, 10.31, 12.2], [4.49, 10.25, 12.24], [6.18, 9.41, 12.8], [2.14, 11.86, 12.93], [4.06, 11.82, 12.95], [3.08, 10.37, 13.28], [6.18, 14.01, 13.64], [0.96, 12.55, 13.97], [5.24, 12.52, 13.99], [3.08, 14.96, 14.12], [1.39, 14.12, 14.68], [4.78, 14.07, 14.71], [2.71, 9.49, 15.07], [6.18, 15.03, 15.18], [0.02, 11.65, 15.21], [0.39, 9.66, 15.32], [1.42, 12.62, 15.68], [4.81, 12.57, 15.71], [3.12, 11.73, 16.27], [0.96, 14.17, 16.4], [5.24, 14.14, 16.43], [0.02, 12.68, 16.75], [0.02, 8.79, 17.12], [2.14, 14.86, 17.44], [4.06, 14.83, 17.47], [3.12, 9.74, 17.6], [4.81, 8.9, 18.15], [1.42, 8.85, 18.19], [0.39, 11.81, 18.55], [0.02, 9.81, 18.66], [3.08, 13.97, 18.69], [2.71, 11.98, 18.8], [1.68, 14.94, 19.15], [4.49, 14.88, 19.19], [6.18, 14.04, 19.75], [5.24, 8.95, 19.88], [0.96, 8.92, 19.9], [3.08, 15.0, 20.23], [3.08, 11.1, 20.59], [4.06, 9.64, 20.92], [2.14, 9.61, 20.94], [6.18, 12.05, 21.07], [4.49, 11.22, 21.63], [1.68, 11.16, 21.67], [2.71, 14.12, 22.02], [3.08, 12.13, 22.14], [3.12, 8.75, 22.16], [0.39, 14.29, 22.28], [4.52, 9.72, 22.63], [1.71, 9.66, 22.67], [0.02, 8.82, 23.22], [4.06, 11.27, 23.36], [2.14, 11.23, 23.38], [3.12, 9.78, 23.7], [0.02, 13.42, 24.07], [5.24, 11.96, 24.4], [0.96, 11.93, 24.42], [3.12, 14.37, 24.55], [4.81, 13.53, 25.11], [1.42, 13.48, 25.14], [3.46, 8.92, 25.51], [0.01, 14.45, 25.62], [6.19, 11.07, 25.63], [5.78, 9.08, 25.78], [4.79, 12.03, 26.09], [1.4, 11.98, 26.14], [3.11, 11.14, 26.67], [5.24, 13.57, 26.83], [0.96, 13.56, 26.85], [6.18, 12.07, 27.16], [6.15, 8.21, 27.59], [4.07, 14.25, 27.91], [2.12, 14.27, 27.91], [3.07, 9.24, 28.18], [1.39, 8.32, 28.6], [4.75, 8.28, 28.69], [5.83, 11.23, 28.97], [6.18, 9.26, 29.1], [3.07, 13.32, 29.1], [3.48, 11.32, 29.19], [4.53, 14.22, 29.64], [1.64, 14.29, 29.61], [0.04, 13.25, 30.19], [0.92, 8.36, 30.3], [5.34, 8.35, 30.37], [3.07, 14.26, 30.61], [4.69, 5.87, 43.48], [0.6, 7.75, 43.48], [2.24, 5.87, 43.48], [2.71, 7.75, 41.58], [0.6, 5.87, 41.58], [5.16, 7.75, 41.58], [4.69, 5.87, 39.68], [0.6, 7.75, 39.68], [2.24, 5.87, 39.68], [2.71, 7.75, 37.78], [0.6, 5.87, 37.78], [5.16, 7.75, 37.78], [4.71, 5.86, 35.89], [0.62, 7.77, 35.9], [2.24, 5.87, 35.92], [2.71, 7.8, 33.94], [0.56, 5.83, 34.12], [5.15, 7.8, 34.06], [4.86, 5.99, 32.06], [0.69, 7.64, 32.4], [2.36, 5.69, 32.39], [4.69, 9.64, 43.48], [0.6, 11.52, 43.48], [2.24, 9.64, 43.48], [2.71, 11.52, 41.58], [0.6, 9.64, 41.58], [5.16, 11.52, 41.58], [4.69, 9.64, 39.68], [0.6, 11.52, 39.68], [2.24, 9.64, 39.68], [2.71, 11.52, 37.78], [0.6, 9.64, 37.78], [5.16, 11.52, 37.78], [4.71, 9.68, 35.85], [0.6, 11.5, 35.84], [2.24, 9.63, 35.86], [2.74, 11.42, 33.99], [0.64, 9.69, 33.87], [5.2, 11.52, 33.86], [4.55, 9.61, 31.99], [0.58, 11.65, 31.92], [2.02, 9.61, 31.76], [4.69, 13.4, 43.48], [0.6, 0.22, 43.48], [2.24, 13.4, 43.48], [2.71, 0.22, 41.58], [0.6, 13.4, 41.58], [5.16, 0.22, 41.58], [4.69, 13.4, 39.68], [0.6, 0.22, 39.68], [2.24, 13.4, 39.68], [2.71, 0.22, 37.78], [0.6, 13.4, 37.78], [5.16, 0.22, 37.78], [4.71, 13.39, 35.89], [0.62, 0.23, 35.92], [2.25, 13.38, 35.92], [2.73, 0.22, 34.06], [0.57, 13.42, 34.11], [5.19, 0.26, 34.06], [4.78, 13.63, 32.15], [0.67, 0.12, 32.23], [2.39, 13.34, 32.41], [4.69, 2.1, 43.48], [0.6, 3.99, 43.48], [2.24, 2.1, 43.48], [2.71, 3.99, 41.58], [0.6, 2.1, 41.58], [5.16, 3.99, 41.58], [4.69, 2.1, 39.68], [0.6, 3.99, 39.68], [2.24, 2.1, 39.68], [2.71, 3.99, 37.78], [0.6, 2.1, 37.78], [5.16, 3.99, 37.78], [4.72, 2.14, 35.86], [0.59, 3.96, 35.87], [2.26, 2.1, 35.91], [2.75, 3.9, 34.06], [0.61, 2.12, 34.01], [5.21, 3.97, 33.87], [4.77, 2.03, 31.99], [0.57, 3.82, 31.89], [2.18, 2.0, 32.12]], "largest_force_eV_per_A": 0.057}, "notes_on_the_results": {"warnings": ["Alone, the slab of SiB₃ has states deep in its gap, as a face that isn't fully reconstructed does. Its bare levels, the dipole and the work may therefore be far from a real surface's, and so may the line-up where the crystals hardly bond."]}, "run_times": ["structure search with the learned potential PET-MAD and D3 (308 atoms): 1,127 s on 16 vCPUs (AMD EPYC).", "r²SCAN+rVV10 potentials and edges of a bulk crystal in our DFT code (32 atoms): 14 s on 16 vCPUs (AMD EPYC).", "HSE06 band edges of a bulk crystal in our DFT code (32 atoms): 16 s on 16 vCPUs (Intel Xeon).", "r²SCAN+rVV10 relaxation of a slab in our DFT code (308 atoms): 3,072 s on 60 vCPUs (AMD EPYC).", "r²SCAN+rVV10 single point of a slab in our DFT code (308 atoms): 891 s on 60 vCPUs (AMD EPYC).", "r²SCAN+rVV10 relaxation of a slab in our DFT code, 2 runs (84 to 224 atoms): 394 to 506 s each on 16 vCPUs (AMD EPYC).", "r²SCAN+rVV10 single point of a slab in our DFT code, 2 runs (84 to 224 atoms): 135 to 374 s each on 16 vCPUs (AMD EPYC)."]}